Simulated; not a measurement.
{"property": "local vibrational modes of a defect", "host": "Hf₀.₅Zr₀.₅O₂ in hafnia's polar orthorhombic form, with Hf and Zr in alternate (001) planes", "formula": "HfZrO4", "defect": "La on a site of Hf paired with an interstitial H", "symbol": "La_Hf–H_i", "charge": "0", "space_group_of_the_host": "Pc", "series": ["Local modes of an interstitial H paired with another defect, in Hf₀.₅Zr₀.₅O₂ in hafnia's polar orthorhombic form, with Hf and Zr in alternate (001) planes", "Local modes of La_Hf–H_i in Hf₀.₅Zr₀.₅O₂ in hafnia's polar orthorhombic form, with Hf and Zr in alternate (001) planes, by charge", "Local modes of La_Hf–H_i(0) across hosts"], "method": "Every value is calculated by DFT, and not measured, in the plane-wave PAW program VASP 6.6.1, and is in the meta-GGA r²SCAN unless it's under another method's name. The cell has 96 sites, on the lattice of r²SCAN in our DFT code, with one mean-value k-point, a cutoff of 500 eV and the PAW files H_GW, Hf_sv_GW, La_GW, O_GW_new and Zr_sv_GW. Each run began with a rough one in PBEsol. The form and spin that it starts from were the lowest at this charge in HSE06, in a search of many sites, shapes and spins in our DFT code, on an earlier build, in which this charge is stable for some Fermi levels. That leaves out states whose carrier spreads into the host's bands. Such a search misses a lower form in about 4% of cases. r²SCAN relaxed that start, and moved the light atom (H#1) by ±0.02 Å along three axes. The other force constants began as the perfect supercell's in r²SCAN, with guessed springs for new bonds. Those that a local mode needs were then calculated, by further moves along it, until at least 95% of it lay along calculated moves. That analysis is by our own code. To compare methods, the screened hybrid HSE06 and the GGAs PBEsol and RPBE were each set to relax the defect in that cell, and to move it there along the highest of those modes, up to three (only the highest of a degenerate set), allowing for a small change in their shape. All keep that one lattice. Each method's own would change its values. A stretch's anharmonic levels solve Schrödinger's equation on r²SCAN's curve along that mode alone. That leaves out its coupling to bends, rotation and the neighbours' own motion, which matters most for H between two atoms or in a strong hydrogen bond. There is no dispersion term, spin–orbit coupling, temperature or zero-point expansion of the lattice.", "lab_check": "For modes of H, r²SCAN passed a check against 43 measured lines, mostly stretches, in Si, Ge, III–V and II–VI compounds and oxides. Taking the anharmonic fundamental where one is given, it was 3.3% off on average and 12% at worst, and its changes between defects in one host were 15% off, with the right sign in all 61 that were over 3%. Ten of those stretches have only a harmonic value, which was 5% too high on average. With the same anharmonic shifts, HSE06 was about 4% off (mostly too high), PBEsol 6% (mostly too low) and RPBE 3%. Over both H and heavier atoms, 45 isotope shifts were 4.6% off. Most of the measured lines were read in abstracts, reviews and tables, and no mode in a gap of the host's bands was among them.", "known_error": "In 95 defects in oxides, nitrides and other crystals with wide gaps, a cell of about twice this size changed local modes by 0.5% on average and 2.6% at most, but for one that relaxed otherwise. A 2×2×2 k-mesh changed those of about 120 defects by 0.2% on average and 3% at most. Harder PAW files at 950 eV changed 115 defects' modes by 0.5% on average and 7% at most. Moving every atom changed three defects' by at most 0.2%. A mode near a band's edge can count as local in one cell and not in another, and one can be missed if it's weakly localised, above all in a gap, or if it lies mostly on a displaced neighbour. Under 1,000 cm⁻¹ HSE06's values, which come from its forces, are now and then rough. ", "definitions": "A local mode here lies outside the perfect crystal's phonon bands (over 1% above their top, or in a gap and 2.5% clear of them), and has at least 30% of its kinetic energy on the light atoms and their neighbours. The defect's other atoms may have modes of their own, which are given apart, and only where they were calculated and lie over 2% above the bands. The point group is that of the atoms within about 3 Å of the defect, to 0.05 Å. Modes that it makes degenerate are given as one, at their mean, since the cell's shape and its k-points can split them, and can lower the point group too. Wavenumbers are harmonic unless they're called anharmonic, and are for each element's commonest isotope. Whether a mode shows in infrared absorption or Raman scattering isn't calculated. A light atom's force constants and own wavenumbers are with every other atom held, along its three principal axes, and aren't lines of a spectrum. Its quartiles are those of the wavenumbers among which its kinetic energy along that axis is shared once all atoms move. Inside the host's bands these are rough, since they rest mostly on the perfect crystal's force constants, and are no sharp lines. A small v is a vacancy.", "structure_in_r²SCAN": {"shape": "One La lies on a 7-fold site of Hf, with 8 O at 2.21 to 2.96 Å and 1 H at 2.90 Å. One H lies between the sites, with 1 O at 0.97 Å. Those two atoms are 2.90 Å apart.", "point_group": "C1", "atoms_Å": {"H#1": "0.000 0.000 0.000", "O#2": "-0.708 0.568 -0.348", "Zr#3": "-0.369 -0.537 -2.321", "Hf#4": "0.029 2.408 0.370", "La#5": "-2.840 -0.400 0.395", "O#6": "1.013 -1.361 -0.910"}, "largest_force_left_eV/Å": 0.009}, "electrons_in_r²SCAN": {"net_spin_μB": 0, "least_gap_within_one_spin_at_the_k_point_eV": 4.62, "energies_of_other_net_spins_above_it_unrelaxed_eV": {"2 μB": 4.64}}, "top_of_the_host's_phonon_bands_in_r²SCAN": "784 cm⁻¹, from the force constants of a perfect cell of 144 sites. Those lack the long-range field of the longest longitudinal optical waves, which may lie higher, or in a gap. Without that field a gap among the optical bands can also close, and a mode in it then isn't listed.", "local_modes": [{"r²SCAN_wavenumber_cm⁻¹": 3577, "degeneracy": 1, "lies": "356% above the host's phonon bands", "motion": "It mainly stretches O#2–H#1.", "shares_of_its_kinetic_energy": {"H#1": 0.94, "O#2": 0.06}, "moves_for_a_longest_of_1": {"H#1": "0.72 -0.58 0.38", "O#2": "-0.04 0.04 -0.02"}, "changes_of_bonds_with_those_moves": {"H#1–O#2": 1.06, "H#1–Zr#3": 0.35, "H#1–Hf#4": 0.5, "H#1–La#5": 0.58}, "isotopes_in_r²SCAN": [{"change": "D in place of H at H#1", "wavenumber_cm⁻¹": 2600, "shift_cm⁻¹": -977.0, "ratio_of_H's_to_D's": 1.376}, {"change": "¹⁸O in place of ¹⁶O at O#2", "wavenumber_cm⁻¹": 3566, "shift_cm⁻¹": -11.0}], "anharmonic_in_r²SCAN": {"fundamental_cm⁻¹": 3391, "change_from_the_harmonic_%": -5.2, "first_overtone_cm⁻¹": 6586, "fundamental_with_D_cm⁻¹": 2503, "ratio_of_H's_to_D's": 1.355, "change_in_O#2–H#1_in_Å_and_energy_in_eV": ["-0.254 2.919", "-0.127 0.497", "0.000 0.000", "0.127 0.268", "0.254 0.812", "0.381 1.404", "0.507 1.944"], "notes": ["Of the terms that are left out, the neighbours' giving way to its mean pull would by itself lower it by roughly 1%."]}, "by_method_cm⁻¹": {"r²SCAN": 3577, "HSE06": 3649, "PBEsol": 3353, "RPBE": 3488}, "methods'_range_as_%_of_their_mean": 8.4}, {"r²SCAN_wavenumber_cm⁻¹": 948, "degeneracy": 1, "lies": "21% above the host's phonon bands", "motion": "H#1 moves across its bond to O#2: a bend, or wag.", "shares_of_its_kinetic_energy": {"H#1": 0.91, "O#2": 0.04}, "moves_for_a_longest_of_1": {"H#1": "-0.29 -0.75 -0.59", "O#2": "0.02 0.04 0.03"}, "changes_of_bonds_with_those_moves": {"H#1–Zr#3": -0.79, "H#1–Hf#4": 0.84, "H#1–La#5": -0.31}, "isotopes_in_r²SCAN": [{"change": "D in place of H at H#1", "no_value": "It then mixes with other modes, or no longer counts as local."}, {"change": "¹⁸O in place of ¹⁶O at O#2", "wavenumber_cm⁻¹": 946, "shift_cm⁻¹": -2.1}], "by_method_cm⁻¹": {"r²SCAN": 948, "HSE06": 976, "PBEsol": 921, "RPBE": 921}, "methods'_range_as_%_of_their_mean": 5.8}], "light_atoms_in_r²SCAN": [{"atom": "H#1", "neighbours_Å": {"O#2": 0.972, "Zr#3": 2.411, "Hf#4": 2.436, "La#5": 2.896}, "nearest_N_O_or_F_that_it_faces": "O#6, at 1.93 Å from it and 2.65 Å from O#2, with an angle of 129° at the H", "principal_axes": [{"axis": "-0.72 0.58 -0.38", "force_constant_eV/Å²": 44.8, "own_wavenumber_cm⁻¹": 3478, "quartiles_cm⁻¹": [3580, 3580, 3580]}, {"axis": "0.30 0.76 0.58", "force_constant_eV/Å²": 3.15, "own_wavenumber_cm⁻¹": 922, "quartiles_cm⁻¹": [950, 950, 950]}, {"axis": "0.62 0.31 -0.72", "force_constant_eV/Å²": 1.65, "own_wavenumber_cm⁻¹": 666, "quartiles_cm⁻¹": [650, 700, 730]}], "harmonic_zero_point_energy_saved_by_D_meV": 89}], "bonds_by_method_Å": {"H#1–O#2": {"r²SCAN": 0.972, "HSE06": 0.969, "PBEsol": 0.992, "RPBE": 0.979}, "H#1···O#6": {"r²SCAN": 1.925, "HSE06": 1.928, "PBEsol": 1.862, "RPBE": 1.902}}, "host_crystal": {"primitive_cell_Å": ["0.0000 5.0511 0.0000", "-0.0077 0.0000 5.0781", "5.2654 0.0000 -0.0080"], "supercell_matrices": {"96 sites": [[0, 0, 2], [1, 2, 0], [-2, 0, 1]]}}, "run_times": ["r²SCAN relaxation, force constants and local modes, in VASP, in the small cell (97 atoms): 3,066 s on 16 vCPUs (AMD EPYC).", "HSE06 relaxation and displacements, in VASP, in the small cell (97 atoms): 5,968 s on 32 vCPUs (Intel Xeon).", "PBEsol relaxation and displacements, in VASP, in the small cell (97 atoms): 786 s on 16 vCPUs (AMD EPYC).", "RPBE relaxation and displacements, in VASP, in the small cell (97 atoms): 1,567 s on 16 vCPUs (AMD EPYC).", "r²SCAN single point at another spin, in VASP, in the small cell (97 atoms): 520 s on 16 vCPUs (AMD EPYC)."]}